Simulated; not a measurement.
{"material": "P6₃/mmc PtSn(10-10) on Fm-3m CaO(100)", "family": "metals on semiconductors and insulators", "design": {"substrate": "CaO", "film": "PtSn", "fit": 1}, "method": "One abrupt interface between two stoichiometric slabs in vacuum, at 0 K, with the film strained to the substrate. Indices are on the axes of each space group's standard setting. Each crystal was relaxed beforehand in r²SCAN+rVV10 in VASP. The learned potential PET-MAD ranked its faces and endings, and with D3 chose the arrangement, and but for magnetic metals and some other magnets set the film's thinning and inner displacements and each slab's far face, which DFT holds as they are. r²SCAN+rVV10 in our DFT code (PAW, 480 eV, dipole correction) relaxed up to 6 Å on each side of the interface, and the same atoms of each slab alone, for up to three pairs of endings. The values are those of the pair with the highest work of separation less the cost of its two cuts, which is the potential's less what the bare slabs gain in DFT. Band edges are those of the unstrained bulk crystals in HSE06, plus any spin–orbit shift from r²SCAN in VASP, lined up by the atoms' potentials in each slab's middle, and followed to the interface along any field there.", "check_against_measurements": {"summary": "The barriers were compared with published measurements on 249 pairs, whatever face was measured and with a pair's two barriers related by its measured gap, and were 0.45 eV off for electrons and 0.53 for holes (root mean square), with the largest misses on wide gaps. Their differences between two substrates under one metal beat predicting none, though for electrons only narrowly without the gaps of over 5 eV, but those between two metals on one substrate didn't: they were 0.44 eV off against 0.38, though 70% of those measured at 0.2 eV or more had the right sign. The works were compared with those of 62 pairs, mostly from liquid drops on ceramics or glass and then raised by 28% (the median by which the solid metals' calculated surface energies exceed their liquids' measured surface tensions), and were 0.76 J/m² too high on average, most of all on nitrides, SiC and diamond, and their differences were worse than predicting none (1.04 against 0.54 J/m²). The dipole is unchecked. Where two metals' barriers were calculated to differ by 0.65 eV or more, the measured difference was typically a third of that, so a ranking of metals is the calculation's, and may not hold in real contacts. The 25 electron barriers that were calculated at 0.6 eV or less, with 1.5 eV or more for holes, were 0.5 eV too low on average. About a fifth of the library was added after this comparison: most of its magnets, ordered alloys and semimetals, every crystal of over 24 atoms, and those with Pr, Nd or a noble gas. Eleven electron barriers with those metals, seven of them Cr's, were then 0.77 eV off, or 0.43 without Cr on BN, which was 2.2 eV too low. Three more were stopped unfinished.", "properties": {"electron barrier": {"bar": "missed, with an error in a change of substrate of 0.63 eV, against a bar of 0.40 and 1.31 for predicting no change", "least_change_taken_as_resolved": "0.65 eV"}, "hole barrier": {"bar": "missed, with an error in a change of substrate of 0.80 eV, against a bar of 0.40 and 1.71 for predicting no change", "least_change_taken_as_resolved": "0.8 eV"}}, "failed": {"a barrier's change between two metals on one substrate": "an error of 0.44 eV, against a bar of 0.40 and 0.38 for predicting no change", "work of separation": "an error in a change of 1.04 J/m², against a bar of 0.45 and 0.54 for predicting no change"}}, "known_limit": "Against measurements of liquid metals on crystals with a gap, this method's works of separation did worse than predicting no change. They are those of ideal, clean faces, and can be many times the measured ones, above all on diamond, SiC and nitrides. Our DFT code often warns that a k-mesh, which is shifted off Γ, lacks the crystal's symmetry. For 107 bulk crystals with that warning, the HSE06 gaps were within 0.1 eV of VASP's. Its effect on the slabs is untested.", "warnings": ["Nothing tests how far the two crystals would react in time, or whether this interface could be grown. Other faces, endings or oxygen contents can give very different values."], "substrate": {"formula": "CaO", "space_group": "Fm-3m", "lattice_lengths_A": [4.793, 4.793, 4.793], "face": "(100)", "cells_in_the_ending": 1, "outer_planes_before_relaxing": "CaO, CaO at 2.4 Å", "on_the_relaxed_bare_face": "each element's outermost atom lies at a depth of 0.0 Å for Ca and 0.0 Å for O", "hse06_gap_eV": 5.31, "r2scan_rvv10_gap_without_spin_orbit_coupling_eV": 4.16, "spin_orbit_coupling_included": false, "bare_ionisation_energy_eV": 5.2, "bare_electron_affinity_eV": -0.12}, "film": {"formula": "PtSn", "space_group": "P6_3/mmc", "lattice_lengths_A": [4.128, 4.128, 5.466], "face": "(10-10)", "cells_in_the_ending": 1, "outer_planes_before_relaxing": "Sn, Pt₂ at 1.2 Å, Sn at 2.4 Å", "on_the_relaxed_bare_face": "each element's outermost atom lies at a depth of 0.0 Å for Sn and 1.1 Å for Pt", "note": "The lattice lengths are the unstrained crystal's, and the bare levels the strained film's.", "bare_work_function_eV": 4.49}, "fit": "3 cells of PtSn(10-10) on 6 of CaO(100), with [1-21-3] along [011], in 68.9 Å² and 144 atoms; the film is strained by +4.6% and −2.7% in the plane and −0.2% along its normal", "values": {"electron_barrier_eV": 2.23, "hole_barrier_eV": 3.08, "work_of_separation_J_per_m2": 0.74, "shortest_distance_across_A": 2.22, "interface_dipole_eV": 2.37}, "standard_errors": {}, "definitions": {"electron_barrier_eV": "The substrate's conduction edge less the Fermi level.", "hole_barrier_eV": "The Fermi level less the substrate's valence edge.", "work_of_separation_J_per_m2": "The energy to part the interface into two relaxed slabs, with the film still strained.", "shortest_distance_across_A": "The shortest distance between an atom of the substrate and one of the film.", "interface_dipole_eV": "How far joining raises the film's levels against the substrate's, from where a common vacuum level puts them."}, "search": ["the learned potential PET-MAD, with D3's dispersion, relaxed 32 placings, and has a work of separation of 0.91 J/m² for this one", "CaO ends, before relaxing and in one cell of its face, in CaO, CaO at 2.4 Å", "PtSn ends, before relaxing and in one cell of its face, in Sn, Pt₂ at 1.2 Å, Sn at 2.4 Å"], "other_endings": [], "bonding": "shortest distance across 2.22 Å (Sn–O, the film's atom first); contacts within 1.17 times their covalent radii and 0.7 Å of both atoms' shortest: Sn–O 2.9 per nm² at 2.22 Å, Sn–Ca 2.9 per nm² at 3.17 Å, Pt–Ca 8.7 per nm² at 3.52–3.61 Å", "structure": {"cell_A": [[6.778, 0.0, 0.0], [0.0, 10.168, 0.0], [0.0, 0.0, 44.8]], "symbols": "Ca O Ca O Ca O Ca O Ca O Ca O Ca O Ca O Ca O Ca O Ca O Ca O Ca O Ca O Ca O Ca O Ca O Ca O Ca O Ca O Ca O Ca O Ca O Ca O Ca O Ca O Ca O Ca O Ca O Ca O Ca O Ca O Ca O Ca O Ca O Ca O Ca O Ca O Ca O Ca O Ca O Ca O Ca O Ca O Ca O Ca O Ca O Ca O Sn Pt Pt Sn Sn Pt Pt Sn Sn Pt Pt Sn Sn Pt Pt Sn Sn Pt Pt Sn Sn Pt Pt Sn Sn Pt Pt Sn Sn Pt Pt Sn Sn Pt Pt Sn Sn Pt Pt Sn Sn Pt Pt Sn Sn Pt Pt Sn", "substrate_atoms": 96, "positions_from_the_learned_potential_A": [[1.7, 1.69, 6.58], [6.78, 10.16, 6.61], [0.0, 10.17, 8.95], [1.69, 1.69, 8.96], [1.69, 1.69, 11.34], [0.0, -0.0, 11.34], [0.0, -0.0, 13.73], [1.69, 1.69, 13.73], [1.69, 1.69, 16.13], [0.0, -0.0, 16.13], [0.0, -0.0, 18.53], [1.69, 1.69, 18.53], [1.7, 1.7, 20.9], [6.75, 10.14, 20.91], [0.02, 10.15, 23.27], [1.66, 1.7, 23.17], [1.7, 5.08, 6.58], [6.78, 3.39, 6.61], [0.0, 3.39, 8.95], [1.69, 5.08, 8.96], [1.69, 5.08, 11.34], [0.0, 3.39, 11.34], [0.0, 3.39, 13.73], [1.69, 5.08, 13.73], [1.69, 5.08, 16.13], [0.0, 3.39, 16.13], [0.0, 3.39, 18.53], [1.69, 5.08, 18.53], [1.71, 5.08, 20.92], [0.03, 3.42, 20.91], [6.77, 3.4, 23.27], [1.77, 5.09, 23.45], [1.7, 8.47, 6.58], [6.78, 6.78, 6.61], [0.0, 6.78, 8.95], [1.69, 8.47, 8.96], [1.69, 8.47, 11.34], [0.0, 6.78, 11.34], [0.0, 6.78, 13.73], [1.69, 8.47, 13.73], [1.69, 8.47, 16.13], [0.0, 6.78, 16.13], [0.0, 6.78, 18.53], [1.69, 8.47, 18.53], [1.68, 8.47, 20.91], [0.0, 6.78, 20.97], [0.0, 6.78, 23.48], [1.67, 8.47, 23.16], [5.08, 1.69, 6.58], [3.39, 10.16, 6.61], [3.39, 10.17, 8.95], [5.08, 1.69, 8.96], [5.08, 1.69, 11.34], [3.39, 10.17, 11.34], [3.39, -0.0, 13.73], [5.08, 1.69, 13.73], [5.08, 1.69, 16.13], [3.39, 10.17, 16.13], [3.39, -0.0, 18.53], [5.08, 1.69, 18.53], [5.08, 1.69, 20.9], [3.41, 10.16, 20.93], [3.28, 0.09, 23.37], [5.12, 1.69, 23.17], [5.08, 5.08, 6.58], [3.39, 3.39, 6.61], [3.39, 3.39, 8.95], [5.08, 5.08, 8.96], [5.08, 5.08, 11.34], [3.39, 3.39, 11.34], [3.39, 3.39, 13.73], [5.08, 5.08, 13.73], [5.08, 5.08, 16.13], [3.39, 3.39, 16.13], [3.39, 3.39, 18.53], [5.08, 5.08, 18.53], [5.1, 5.09, 20.91], [3.38, 3.4, 20.93], [3.5, 3.31, 23.37], [5.11, 5.1, 23.16], [5.08, 8.47, 6.58], [3.39, 6.78, 6.61], [3.39, 6.78, 8.95], [5.08, 8.47, 8.96], [5.08, 8.47, 11.34], [3.39, 6.78, 11.34], [3.39, 6.78, 13.73], [5.08, 8.47, 13.73], [5.08, 8.47, 16.13], [3.39, 6.78, 16.13], [3.39, 6.78, 18.53], [5.08, 8.47, 18.53], [5.08, 8.47, 20.92], [3.39, 6.78, 20.92], [3.39, 6.78, 23.25], [5.01, 8.47, 23.45], [1.13, 8.47, 38.22], [1.12, 0.86, 37.15], [3.4, 9.3, 37.14], [5.65, 10.16, 36.0], [2.26, 10.17, 34.85], [0.0, 9.32, 33.66], [2.26, 7.62, 33.66], [4.52, 8.47, 32.47], [1.13, 8.47, 31.31], [1.13, 0.84, 30.14], [3.39, 9.3, 30.12], [5.64, 10.16, 28.97], [2.25, 0.01, 27.81], [0.06, 9.31, 26.64], [2.24, 7.66, 26.49], [4.64, 8.44, 25.64], [3.39, 1.69, 38.22], [3.38, 4.25, 37.15], [5.66, 2.52, 37.14], [1.13, 3.38, 36.0], [4.52, 3.39, 34.85], [2.26, 2.54, 33.66], [4.52, 0.84, 33.66], [0.0, 1.69, 32.47], [3.39, 1.69, 31.31], [3.39, 4.25, 30.12], [5.65, 2.54, 30.14], [1.14, 3.39, 28.97], [4.53, 3.38, 27.81], [2.35, 2.59, 26.61], [4.44, 0.79, 26.61], [6.78, 1.7, 25.93], [5.65, 5.08, 38.22], [5.64, 7.64, 37.15], [1.14, 5.91, 37.14], [3.39, 6.77, 36.0], [0.0, 6.78, 34.85], [4.52, 5.93, 33.66], [6.78, 4.23, 33.66], [2.26, 5.08, 32.47], [5.65, 5.08, 31.31], [5.65, 7.61, 30.1], [1.14, 5.94, 30.1], [3.39, 6.78, 28.87], [0.0, 6.78, 27.75], [4.54, 5.9, 26.49], [6.72, 4.25, 26.64], [2.14, 5.12, 25.64]], "relaxed_positions_A": [[1.7, 1.69, 6.58], [6.78, 10.16, 6.61], [0.0, 10.17, 8.95], [1.69, 1.69, 8.96], [1.69, 1.69, 11.34], [0.0, 0.0, 11.34], [0.0, 0.0, 13.73], [1.69, 1.69, 13.73], [1.69, 1.69, 16.13], [0.0, 0.0, 16.13], [0.0, 0.0, 18.53], [1.69, 1.69, 18.53], [1.7, 1.7, 20.9], [6.75, 10.14, 20.91], [0.02, 10.16, 23.27], [1.67, 1.7, 23.17], [1.7, 5.08, 6.58], [6.78, 3.39, 6.61], [0.0, 3.39, 8.95], [1.69, 5.08, 8.96], [1.69, 5.08, 11.34], [0.0, 3.39, 11.34], [0.0, 3.39, 13.73], [1.69, 5.08, 13.73], [1.69, 5.08, 16.13], [0.0, 3.39, 16.13], [0.0, 3.39, 18.53], [1.69, 5.08, 18.53], [1.7, 5.08, 20.91], [0.03, 3.41, 20.91], [6.76, 3.4, 23.27], [1.77, 5.09, 23.48], [1.7, 8.47, 6.58], [6.78, 6.78, 6.61], [0.0, 6.78, 8.95], [1.69, 8.47, 8.96], [1.69, 8.47, 11.34], [0.0, 6.78, 11.34], [0.0, 6.78, 13.73], [1.69, 8.47, 13.73], [1.69, 8.47, 16.13], [0.0, 6.78, 16.13], [0.0, 6.78, 18.53], [1.69, 8.47, 18.53], [1.68, 8.47, 20.9], [0.0, 6.78, 20.97], [0.0, 6.78, 23.45], [1.68, 8.46, 23.15], [5.08, 1.69, 6.58], [3.39, 10.16, 6.61], [3.39, 10.17, 8.95], [5.08, 1.69, 8.96], [5.08, 1.69, 11.34], [3.39, 10.17, 11.34], [3.39, 0.0, 13.73], [5.08, 1.69, 13.73], [5.08, 1.69, 16.13], [3.39, 10.17, 16.13], [3.39, 0.0, 18.53], [5.08, 1.69, 18.53], [5.08, 1.69, 20.9], [3.4, 10.16, 20.93], [3.28, 0.08, 23.35], [5.11, 1.69, 23.17], [5.08, 5.08, 6.58], [3.39, 3.39, 6.61], [3.39, 3.39, 8.95], [5.08, 5.08, 8.96], [5.08, 5.08, 11.34], [3.39, 3.39, 11.34], [3.39, 3.39, 13.73], [5.08, 5.08, 13.73], [5.08, 5.08, 16.13], [3.39, 3.39, 16.13], [3.39, 3.39, 18.53], [5.08, 5.08, 18.53], [5.1, 5.08, 20.9], [3.38, 3.4, 20.93], [3.5, 3.31, 23.35], [5.11, 5.1, 23.15], [5.08, 8.47, 6.58], [3.39, 6.78, 6.61], [3.39, 6.78, 8.95], [5.08, 8.47, 8.96], [5.08, 8.47, 11.34], [3.39, 6.78, 11.34], [3.39, 6.78, 13.73], [5.08, 8.47, 13.73], [5.08, 8.47, 16.13], [3.39, 6.78, 16.13], [3.39, 6.78, 18.53], [5.08, 8.47, 18.53], [5.08, 8.48, 20.91], [3.39, 6.78, 20.92], [3.39, 6.78, 23.23], [5.01, 8.47, 23.48], [1.13, 8.47, 38.27], [1.12, 0.86, 37.19], [3.4, 9.3, 37.19], [5.65, 10.16, 36.05], [2.26, 10.17, 34.89], [0.0, 9.32, 33.7], [2.26, 7.62, 33.7], [4.52, 8.47, 32.52], [1.13, 8.47, 31.36], [1.13, 0.83, 30.18], [3.39, 9.32, 30.16], [5.64, 10.17, 29.01], [2.26, 0.0, 27.83], [0.06, 9.31, 26.69], [2.26, 7.65, 26.54], [4.64, 8.44, 25.66], [3.39, 1.69, 38.27], [3.38, 4.25, 37.19], [5.66, 2.52, 37.19], [1.13, 3.39, 36.05], [4.52, 3.39, 34.89], [2.26, 2.54, 33.7], [4.52, 0.84, 33.7], [0.0, 1.69, 32.52], [3.39, 1.69, 31.36], [3.39, 4.24, 30.16], [5.65, 2.55, 30.18], [1.14, 3.39, 29.01], [4.52, 3.38, 27.83], [2.33, 2.59, 26.65], [4.45, 0.8, 26.65], [6.78, 1.69, 25.95], [5.65, 5.08, 38.27], [5.64, 7.64, 37.19], [1.14, 5.91, 37.19], [3.39, 6.77, 36.05], [0.0, 6.78, 34.89], [4.52, 5.93, 33.7], [6.78, 4.23, 33.7], [2.26, 5.08, 32.52], [5.65, 5.08, 31.36], [5.65, 7.61, 30.14], [1.13, 5.95, 30.14], [3.39, 6.78, 28.92], [0.0, 6.78, 27.77], [4.52, 5.9, 26.54], [6.73, 4.24, 26.69], [2.14, 5.11, 25.66]], "largest_force_eV_per_A": 0.049}, "run_times": ["structure search with the learned potential PET-MAD and D3 (144 atoms): 189 s on 16 vCPUs (AMD EPYC).", "r²SCAN+rVV10 potentials and edges of a bulk crystal in our DFT code (2 atoms): 4 s on 16 vCPUs (AMD EPYC).", "HSE06 band edges of a bulk crystal in our DFT code (2 atoms): 9 s on 16 vCPUs (AMD EPYC).", "r²SCAN+rVV10 relaxation of a slab in our DFT code, 3 runs (48 to 144 atoms): 93 to 871 s each on 16 vCPUs (AMD EPYC, Intel Xeon).", "r²SCAN+rVV10 single point of a slab in our DFT code (144 atoms): 312 s on 60 vCPUs (AMD EPYC).", "r²SCAN+rVV10 single point of a slab in our DFT code, 2 runs (48 to 96 atoms): 135 to 144 s each on 16 vCPUs (Intel Xeon)."]}